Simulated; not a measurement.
{"series": "The (11-22) twin boundary in WC type crystals", "what_changes": "the crystal", "about": "These values are gathered from the members' own records, and the series may have further members that aren't given here. A pair of members is compared in the methods that have both. The methods disagree on it if two put it in opposite orders, each by more than any stated margin, and it's otherwise too close to tell if one is within that margin. Signs are counted likewise. A percentage is null where the mean size is within the margin. Agreement between methods doesn't show that they're right.", "quantities": [{"quantity": "the boundary's energy, in J/m²", "methods_and_checks": ["DFT at 0 K in the DFT code, on the lowest form that a search with potentials found, but for any that was set aside. r²SCAN relaxed it, and PBEsol and RPBE are single points, scaled to their own bulk volumes. The boundary has the crystal's own composition. The parted faces keep the boundary's repeat, with no larger reconstruction, and may keep part of the boundary. A larger repeat or a further search may find a weaker cut. Our energies of conducting compounds' boundaries have no lab check, as we found no usable measurement."], "members": [{"member": "MoP", "r²SCAN": 1.117, "PBEsol": 0.971, "RPBE": 0.953}, {"member": "TaN", "r²SCAN": 2.874, "PBEsol": 2.946, "RPBE": 2.413}, {"member": "WC", "r²SCAN": 3.579, "PBEsol": 3.556, "RPBE": 3.337}], "agreement": {"margin": 0.02, "all methods": {"on_each_member's_sign": {"agree": 3, "disagree": 0}, "on_each_pair's_order": {"agree": 3, "disagree": 0}}, "PBEsol against r²SCAN": {"on_each_member's_sign": {"agree": 3, "disagree": 0}, "on_each_pair's_order": {"agree": 3, "disagree": 0}, "mean_difference": -0.0323, "mean_absolute_difference_as_percent_of_the_mean_size": 3.2, "mean_absolute_difference_in_changes_between_members_as_percent_of_their_mean_size": 8.9}, "RPBE against r²SCAN": {"on_each_member's_sign": {"agree": 3, "disagree": 0}, "on_each_pair's_order": {"agree": 3, "disagree": 0}, "mean_difference": -0.289, "mean_absolute_difference_as_percent_of_the_mean_size": 11.5, "mean_absolute_difference_in_changes_between_members_as_percent_of_their_mean_size": 12.1}}}, {"quantity": "the work of separation, in J/m²", "methods_and_checks": ["DFT at 0 K in the DFT code, on the lowest form that a search with potentials found, but for any that was set aside. r²SCAN relaxed it, and PBEsol and RPBE are single points, scaled to their own bulk volumes. The boundary has the crystal's own composition. The parted faces keep the boundary's repeat, with no larger reconstruction, and may keep part of the boundary. A larger repeat or a further search may find a weaker cut. Our energies of conducting compounds' boundaries have no lab check, as we found no usable measurement."], "members": [{"member": "MoP", "r²SCAN": 3.2, "PBEsol": 3.83, "RPBE": 2.75}, {"member": "TaN", "r²SCAN": 3.84, "PBEsol": 3.98, "RPBE": 3.16}, {"member": "WC", "r²SCAN": 4.94, "PBEsol": 5.37, "RPBE": 4.16}], "agreement": {"margin": 0.04, "all methods": {"on_each_member's_sign": {"agree": 3, "disagree": 0}, "on_each_pair's_order": {"agree": 3, "disagree": 0}}, "PBEsol against r²SCAN": {"on_each_member's_sign": {"agree": 3, "disagree": 0}, "on_each_pair's_order": {"agree": 3, "disagree": 0}, "mean_difference": 0.4, "mean_absolute_difference_as_percent_of_the_mean_size": 10.0, "mean_absolute_difference_in_changes_between_members_as_percent_of_their_mean_size": 28.2}, "RPBE against r²SCAN": {"on_each_member's_sign": {"agree": 3, "disagree": 0}, "on_each_pair's_order": {"agree": 3, "disagree": 0}, "mean_difference": -0.637, "mean_absolute_difference_as_percent_of_the_mean_size": 15.9, "mean_absolute_difference_in_changes_between_members_as_percent_of_their_mean_size": 19.0}}}, {"quantity": "the excess volume, in Å³/Å²", "methods_and_checks": ["DFT at 0 K in the DFT code, on the lowest form that a search with potentials found, but for any that was set aside. r²SCAN relaxed it, and PBEsol and RPBE are single points, scaled to their own bulk volumes. The boundary has the crystal's own composition. The parted faces keep the boundary's repeat, with no larger reconstruction, and may keep part of the boundary. A larger repeat or a further search may find a weaker cut. Our energies of conducting compounds' boundaries have no lab check, as we found no usable measurement."], "members": [{"member": "MoP", "r²SCAN": 0.08}, {"member": "TaN", "r²SCAN": 0.91}, {"member": "WC", "r²SCAN": 0.13}]}]}